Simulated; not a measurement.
{"formula": "TaRhS4", "space_group": "Pmn2_1", "property": "effective masses", "method": {"name": "r²SCAN+rVV10 without spin–orbit coupling or phonons, as the bare bands' conductivity masses, averaged over each edge's carriers at 300 K", "program": "The DFT code and BoltzTraP2 26.3.1", "known_error": "We have no test on the edges of a gap that may lie between d levels, whose masses depend strongly on the functional."}, "notes": ["The layers lie in the ab plane.", "A carrier's mass is the harmonic mean over directions.", "The distance to the next band is the least at one k-point, among the states within 0.1 eV of the edge.", "Spin–orbit coupling on its heavy atoms can change the masses markedly.", "Coordinates of k are in the reciprocal axes of the conventional cell."], "caution": "Some of these results are doubtful; see the notes after them.", "structure": {"cell": {"a": 3.447, "b": 11.398, "c": 11.79}, "sites": [["Rh", "2a", 0, 0.0347, 0], ["Rh", "2a", 0, 0.2357, 0.498], ["Ta", "2a", 0, 0.5527, 1.001], ["Ta", "2a", 0, 0.7535, 0.4986], ["S", "2a", 0, 0.057, 0.3955], ["S", "2a", 0, 0.1907, 0.8635], ["S", "2a", 0, 0.3528, 0.1108], ["S", "2a", 0, 0.3907, 0.636], ["S", "2a", 0, 0.5535, 0.3899], ["S", "2a", 0, 0.7018, 0.8675], ["S", "2a", 0, 0.8563, 0.102], ["S", "2a", 0, 0.9039, 0.6311]], "relaxed_in": "r²SCAN+rVV10", "starting_structure": "a guess, made by putting other elements into another crystal's structure, and relaxing or resizing it with learned potentials"}, "values": {"electron_mass_mₑ": 1.2, "electron_masses_by_direction_mₑ": {"along a": 0.45, "along c": 6.6, "along b": 10}, "electron_mass_within_layers_mₑ": 0.86, "electron_density_of_states_mass_mₑ": 2.6, "effective_density_of_conduction_states_at_300_K_per_cm3": 1e+20, "conduction_bottom_at": "Γ", "distance_to_the_next_conduction_band_eV": 0.0, "hole_mass_mₑ": 2.2, "hole_masses_by_direction_mₑ": {"along a": 1.3, "along b": 2.1, "along c": 7.3}, "hole_mass_within_layers_mₑ": 1.6, "hole_density_of_states_mass_mₑ": 4.7, "effective_density_of_valence_states_at_300_K_per_cm3": 2.6e+20, "valence_top_at": "near k = (0.06, 0.49, 0.4)", "distance_to_the_next_valence_band_eV": 0.0}, "ground_state": {"method": "r²SCAN+rVV10", "program": "dft", "energy_above_hull_meV_per_atom": 0, "magnetic_order": "none"}, "notes_on_the_results": {"notes": ["The gap of these bands, 0.52 eV, is well under HSE06's with spin–orbit coupling, 0.99, but HSE06 can overstate the gaps of such compounds, so either may be the nearer.", "The remaining notes are on the crystal's structure and ground state.", "At its size, the gap in r²SCAN+rVV10 is typically 20 to 40% too narrow, by our tests, and can be under half the real one."]}, "run_times": {"this_property": ["r²SCAN+rVV10 single point with band energies, 6 runs (24 atoms, 48 k-points): from 12 s (bands at 1 k-point) to 1.8 min (bands at 320 k-points) on 16 vCPUs (AMD EPYC), summing to 5.9 min.", "BoltzTraP2, band interpolation and Boltzmann transport (24 atoms, 10 bands, 369 irreducible k-points): 4 s on 4 vCPUs (AMD EPYC).", "Together these used 95 vCPU-minutes."]}}